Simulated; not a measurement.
{"material": "P4₂/mnm TiO₂(100) on Fm-3m KH(100)", "family": "junctions of semiconductors and insulators", "design": {"substrate": "KH", "film": "TiO2", "fit": 1}, "method": "One abrupt interface between two stoichiometric slabs in vacuum, at 0 K, with the film strained to the substrate. Indices are on the axes of each space group's standard setting. Each crystal was relaxed beforehand in r²SCAN+rVV10 in VASP. The learned potential PET-MAD ranked its faces and endings, and with D3 chose the arrangement, and but for magnetic metals and some other magnets set the film's thinning and inner displacements and each slab's far face, which DFT holds as they are. r²SCAN+rVV10 in our DFT code (PAW, 480 eV, dipole correction) relaxed up to 6 Å on each side of the interface, and the same atoms of each slab alone, for up to three pairs of endings. The values are those of the pair with the highest work of separation less the cost of its two cuts, which is the potential's less what the bare slabs gain in DFT. Band edges are those of the unstrained bulk crystals in HSE06, plus any spin–orbit shift from r²SCAN in VASP, lined up by the atoms' potentials in each slab's middle, and followed to the interface along any field there.", "check_against_measurements": {"summary": "The valence offsets were compared with published measurements on 103 pairs, whatever face was measured, and the conduction offsets on 40, many of them derived from measured gaps. They were 0.91 and 0.93 eV off (root mean square). Half of the valence offsets were within 0.38 eV, but 19 missed by over 1 eV, and the worst by 3.9 eV. Sorted afterwards, those with a face that is said to be made neutral by a partly filled plane, or with a warning of a field, did no better than predicting no change, and those with a gap of over 6 eV were about 1.2 eV off. The work and the dipole are unchecked. About a fifth of the library was added after this comparison: most of its magnets, ordered alloys and semimetals, every crystal of over 24 atoms, and those with Pr, Nd or a noble gas.", "properties": {"valence offset": {"bar": "missed, with a mean error in a change of 0.92 eV, against a bar of 0.35 and 1.76 for predicting no change", "least_change_taken_as_resolved": "0.95 eV"}, "conduction offset": {"bar": "missed, with a mean error in a change of 0.70 eV, against a bar of 0.35 and 1.42 for predicting no change", "least_change_taken_as_resolved": "0.95 eV"}}}, "known_limit": "Our DFT code often warns that a k-mesh, which is shifted off Γ, lacks the crystal's symmetry. For 107 bulk crystals with that warning, the HSE06 gaps were within 0.1 eV of VASP's. Its effect on the slabs is untested.", "warnings": ["Nothing tests how far the two crystals would react in time, or whether this interface could be grown. Other faces, endings or oxygen contents can give very different values."], "caution": "Some of these results are doubtful; see the notes after them.", "substrate": {"formula": "KH", "space_group": "Fm-3m", "lattice_lengths_A": [5.623, 5.623, 5.623], "face": "(100)", "cells_in_the_ending": 1, "outer_planes_before_relaxing": "KH, KH at 2.8 Å", "on_the_relaxed_bare_face": "each element's outermost atom lies at a depth of 0.0 Å for K and 0.1 Å for H", "hse06_gap_eV": 4.51, "r2scan_rvv10_gap_without_spin_orbit_coupling_eV": 3.82, "spin_orbit_coupling_included": false, "bare_ionisation_energy_eV": 4.43, "bare_electron_affinity_eV": -0.08}, "film": {"formula": "TiO2", "space_group": "P4_2/mnm", "lattice_lengths_A": [4.587, 4.587, 2.957], "face": "(100)", "cells_in_the_ending": 1, "outer_planes_before_relaxing": "O, Ti at 0.9 Å, O at 1.8 Å, O at 2.3 Å", "on_the_relaxed_bare_face": "each element's outermost atom lies at a depth of 0.0 Å for O and 1.0 Å for Ti", "note": "The lattice lengths are the unstrained crystal's, and the bare levels the strained film's.", "hse06_gap_eV": 3.37, "r2scan_rvv10_gap_without_spin_orbit_coupling_eV": 2.21, "spin_orbit_coupling_included": false, "bare_ionisation_energy_eV": 8.32, "bare_electron_affinity_eV": 4.94}, "fit": "6 cells of TiO₂(100) on 5 of KH(100), with [010] along [01-3], in 79.1 Å² and 214 atoms; the film is strained by +0.2% and −3.1% in the plane and +1.9% along its normal", "values": {"valence_offset_eV": -2.48, "conduction_offset_eV": -3.61, "work_of_separation_J_per_m2": 0.26, "shortest_distance_across_A": 2.79, "interface_dipole_eV": 1.41, "alignment": "staggered (type II), with the lower conduction edge in TiO₂ and the higher valence edge in KH"}, "standard_errors": {"valence_offset_eV": 0.2, "conduction_offset_eV": 0.2, "interface_dipole_eV": 0.2}, "definitions": {"valence_offset_eV": "The film's valence edge less the substrate's.", "conduction_offset_eV": "The film's conduction edge less the substrate's.", "work_of_separation_J_per_m2": "The energy to part the interface into two relaxed slabs, with the film still strained.", "shortest_distance_across_A": "The shortest distance between an atom of the substrate and one of the film.", "interface_dipole_eV": "How far joining raises the film's levels against the substrate's, from where a common vacuum level puts them.", "standard_errors": "Rough allowances for tied endings, a field in a slab, charge in r²SCAN's bands or a semimetal's gap on the k-mesh. They aren't statistical, and leave out the method's own error."}, "search": ["the learned potential PET-MAD, with D3's dispersion, relaxed 32 placings, and has a work of separation of 0.55 J/m² for this one", "KH ends, before relaxing and in one cell of its face, in KH, KH at 2.8 Å", "TiO₂ ends, before relaxing and in one cell of its face, in O, Ti at 0.9 Å, O at 1.8 Å, O at 2.3 Å"], "other_endings": [], "bonding": "shortest distance across 2.79 Å (O–K, the film's atom first); contacts within 1.17 times their covalent radii and 0.7 Å of both atoms' shortest: O–K 5.1 per nm² at 2.79–2.94 Å, Ti–K 1.3 per nm² at 4.02 Å", "structure": {"cell_A": [[3.976, 7.953, 0.0], [-7.953, 3.976, 0.0], [0.0, 0.0, 51.2]], "symbols": "K H K H K H K H K H K H K H K H K H K H K H K H K H K H K H K H K H K H K H K H K H K H K H K H K H K H K H K H K H K H K H K H K H K H K H O Ti O O Ti O O Ti O O Ti O O Ti O O Ti O O Ti O O Ti O O Ti O O Ti O O Ti O O Ti O O Ti O O Ti O O Ti O O Ti O O Ti O O Ti O O Ti O O Ti O O Ti O O Ti O O Ti O O Ti O O Ti O O Ti O O Ti O O Ti O O Ti O O Ti O O Ti O O Ti O O Ti O O Ti O O Ti O O Ti O O Ti O O Ti O O Ti O O Ti O O Ti O O Ti O O Ti O O Ti O O Ti O O Ti O O Ti O O Ti O", "substrate_atoms": 70, "positions_from_the_learned_potential_A": [[-0.0, 7.95, 6.6], [-1.99, 5.96, 6.65], [-1.98, 5.97, 9.42], [-3.98, 7.96, 9.41], [-3.98, 3.98, 12.22], [-1.99, 5.96, 12.22], [-1.99, 5.96, 15.04], [-0.0, 3.98, 15.04], [-3.98, 3.98, 17.85], [-1.99, 5.96, 17.85], [-2.0, 5.95, 20.75], [-3.98, 3.96, 20.53], [-3.94, 3.89, 23.68], [-1.99, 5.93, 23.34], [-3.98, 3.98, 6.6], [-1.99, 9.94, 6.65], [-1.98, 9.95, 9.42], [-0.0, 0.0, 9.41], [-3.98, 7.95, 12.22], [-1.99, 9.94, 12.22], [-1.99, 9.94, 15.04], [-0.0, 7.95, 15.04], [-3.98, 7.95, 17.85], [-1.99, 9.94, 17.85], [-2.0, 9.93, 20.77], [-3.97, 7.95, 20.51], [-3.99, 7.97, 23.83], [-2.0, 9.94, 23.39], [-3.98, 7.95, 6.6], [-5.97, 5.96, 6.65], [-5.96, 5.97, 9.42], [-0.0, 3.98, 9.41], [0.0, 0.0, 12.22], [-5.96, 5.96, 12.22], [-5.96, 5.96, 15.04], [-3.98, 3.98, 15.04], [0.0, 0.0, 17.85], [-5.96, 5.96, 17.85], [-5.95, 5.97, 20.79], [-7.93, 3.99, 20.5], [-7.91, 4.05, 23.84], [-5.93, 6.02, 23.4], [3.98, 7.95, 6.6], [1.98, 5.96, 6.65], [2.0, 5.97, 9.42], [-0.0, 7.96, 9.41], [0.0, 3.98, 12.22], [1.99, 5.96, 12.22], [1.99, 5.96, 15.04], [-3.98, 7.95, 15.04], [0.0, 3.98, 17.85], [1.99, 5.96, 17.85], [2.01, 5.97, 20.74], [0.01, 3.99, 20.53], [0.02, 4.04, 23.77], [1.99, 6.02, 23.31], [-0.0, 3.98, 6.6], [-1.99, 1.99, 6.65], [-1.98, 2.0, 9.42], [-3.98, 3.98, 9.41], [0.0, 7.95, 12.22], [-1.99, 1.99, 12.22], [-1.99, 1.99, 15.04], [3.98, 7.95, 15.04], [0.0, 7.95, 17.85], [-1.99, 1.99, 17.85], [-1.96, 1.97, 20.72], [-0.01, 7.95, 20.53], [-0.02, 7.91, 23.64], [-1.94, 1.96, 23.27], [-3.1, 10.62, 44.6], [-1.54, 10.43, 43.64], [-6.3, 4.21, 42.88], [-2.04, 9.43, 42.21], [-3.84, 9.15, 41.36], [-4.87, 3.76, 40.49], [-3.21, 10.4, 39.89], [-1.5, 10.5, 39.01], [-6.4, 4.02, 38.13], [-2.09, 9.32, 37.55], [-3.82, 9.18, 36.67], [-4.88, 3.73, 35.79], [-3.23, 10.36, 35.22], [-1.5, 10.5, 34.33], [-6.4, 4.02, 33.45], [-2.09, 9.32, 32.88], [-3.82, 9.18, 31.99], [-4.86, 3.78, 31.07], [-3.21, 10.4, 30.48], [-1.5, 10.51, 29.65], [-6.34, 4.13, 28.74], [-1.96, 9.52, 28.1], [-3.82, 9.14, 27.38], [-4.72, 4.06, 26.34], [-5.09, 6.64, 44.6], [-3.52, 6.46, 43.64], [-4.31, 8.19, 42.88], [-4.03, 5.45, 42.21], [-5.83, 5.18, 41.36], [-2.88, 7.74, 40.49], [-5.2, 6.42, 39.89], [-3.49, 6.53, 39.01], [-4.41, 8.0, 38.13], [-4.08, 5.35, 37.55], [-5.8, 5.2, 36.67], [-2.89, 7.71, 35.79], [-5.21, 6.38, 35.22], [-3.49, 6.53, 34.33], [-4.41, 8.0, 33.45], [-4.08, 5.35, 32.88], [-5.8, 5.2, 31.99], [-2.87, 7.75, 31.08], [-5.2, 6.42, 30.48], [-3.5, 6.51, 29.65], [-4.35, 8.11, 28.77], [-3.98, 5.55, 28.11], [-5.84, 5.16, 27.34], [-2.74, 8.02, 26.35], [-0.45, 9.3, 44.6], [1.12, 9.11, 43.64], [-3.65, 2.89, 42.88], [0.61, 8.1, 42.21], [-1.19, 7.83, 41.36], [-2.22, 2.44, 40.49], [-0.56, 9.07, 39.89], [1.15, 9.18, 39.01], [-3.75, 2.7, 38.13], [0.56, 8.0, 37.55], [-1.16, 7.85, 36.67], [-2.23, 2.4, 35.79], [-0.58, 9.03, 35.22], [1.15, 9.18, 34.33], [-3.75, 2.7, 33.45], [0.56, 8.0, 32.88], [-1.16, 7.85, 31.99], [-2.21, 2.45, 31.08], [-0.56, 9.08, 30.49], [1.13, 9.16, 29.66], [-3.68, 2.8, 28.76], [0.67, 8.19, 28.12], [-1.19, 7.81, 27.36], [-2.07, 2.77, 26.34], [-2.44, 5.32, 44.6], [-0.87, 5.13, 43.64], [-1.66, 6.86, 42.88], [-1.37, 4.13, 42.21], [-3.18, 3.85, 41.36], [-0.23, 6.42, 40.49], [-2.55, 5.1, 39.89], [-0.83, 5.2, 39.01], [-1.76, 6.68, 38.13], [-1.43, 4.02, 37.55], [-3.15, 3.88, 36.67], [-0.24, 6.38, 35.79], [-2.56, 5.06, 35.22], [-0.83, 5.2, 34.33], [-1.76, 6.68, 33.45], [-1.43, 4.02, 32.88], [-3.15, 3.88, 31.99], [-0.22, 6.43, 31.07], [-2.54, 5.1, 30.49], [-0.84, 5.2, 29.66], [-1.7, 6.78, 28.75], [-1.32, 4.23, 28.12], [-3.17, 3.85, 27.38], [-0.05, 6.75, 26.31], [2.2, 7.97, 44.6], [3.77, 7.78, 43.64], [-1.0, 1.56, 42.88], [3.27, 6.78, 42.21], [1.46, 6.5, 41.36], [0.43, 1.11, 40.49], [2.09, 7.75, 39.89], [3.8, 7.85, 39.01], [-1.1, 1.37, 38.13], [3.21, 6.67, 37.55], [1.49, 6.53, 36.67], [0.42, 1.08, 35.79], [2.08, 7.71, 35.22], [3.8, 7.85, 34.33], [-1.1, 1.37, 33.45], [3.21, 6.67, 32.88], [1.49, 6.53, 31.99], [0.44, 1.12, 31.07], [2.1, 7.74, 30.49], [3.8, 7.85, 29.65], [-1.05, 1.48, 28.77], [3.32, 6.88, 28.09], [1.48, 6.47, 27.34], [0.53, 1.38, 26.35], [0.22, 3.99, 44.6], [1.78, 3.81, 43.64], [0.99, 5.54, 42.88], [1.28, 2.8, 42.21], [-0.53, 2.53, 41.36], [2.42, 5.09, 40.49], [0.1, 3.77, 39.89], [1.82, 3.88, 39.01], [0.89, 5.35, 38.13], [1.23, 2.7, 37.55], [-0.5, 2.55, 36.67], [2.41, 5.06, 35.79], [0.09, 3.73, 35.22], [1.82, 3.88, 34.33], [0.89, 5.35, 33.45], [1.23, 2.7, 32.88], [-0.5, 2.55, 31.99], [2.43, 5.1, 31.07], [0.11, 3.77, 30.48], [1.8, 3.87, 29.64], [0.95, 5.46, 28.74], [1.33, 2.9, 28.09], [-0.54, 2.51, 27.38], [2.58, 5.34, 26.36]], "relaxed_positions_A": [[-0.0, 7.95, 6.6], [-1.99, 5.96, 6.65], [-1.98, 5.97, 9.42], [-3.98, 7.96, 9.41], [-3.98, 3.98, 12.22], [-1.99, 5.96, 12.22], [-1.99, 5.96, 15.04], [0.0, 3.98, 15.04], [-3.98, 3.98, 17.85], [-1.99, 5.96, 17.85], [-2.01, 5.95, 20.71], [-3.99, 3.96, 20.67], [-3.97, 3.88, 23.62], [-2.03, 5.88, 23.45], [-3.98, 3.98, 6.6], [-1.99, 9.94, 6.65], [-1.98, 9.95, 9.42], [-0.0, 0.0, 9.41], [-3.98, 7.95, 12.22], [-1.99, 9.94, 12.22], [-1.99, 9.94, 15.04], [0.0, 7.95, 15.04], [-3.98, 7.95, 17.85], [-1.99, 9.94, 17.85], [-2.01, 9.94, 20.72], [-3.97, 7.95, 20.67], [-3.98, 7.98, 23.77], [-2.01, 9.93, 23.51], [-3.98, 7.95, 6.6], [-5.97, 5.96, 6.65], [-5.96, 5.97, 9.42], [-0.0, 3.98, 9.41], [0.0, 0.0, 12.22], [-5.96, 5.96, 12.22], [-5.96, 5.96, 15.04], [-3.98, 3.98, 15.04], [0.0, 0.0, 17.85], [-5.96, 5.96, 17.85], [-5.95, 5.98, 20.74], [-7.91, 3.99, 20.66], [-7.9, 4.06, 23.76], [-5.92, 6.04, 23.53], [3.98, 7.95, 6.6], [1.98, 5.96, 6.65], [2.0, 5.97, 9.42], [-0.0, 7.96, 9.41], [0.0, 3.98, 12.22], [1.99, 5.96, 12.22], [1.99, 5.96, 15.04], [-3.98, 7.95, 15.04], [0.0, 3.98, 17.85], [1.99, 5.96, 17.85], [2.02, 5.98, 20.69], [0.01, 3.99, 20.7], [0.0, 4.02, 23.65], [1.99, 6.04, 23.35], [-0.0, 3.98, 6.6], [-1.99, 1.99, 6.65], [-1.98, 2.0, 9.42], [-3.98, 3.98, 9.41], [0.0, 7.95, 12.22], [-1.99, 1.99, 12.22], [-1.99, 1.99, 15.04], [3.98, 7.95, 15.04], [0.0, 7.95, 17.85], [-1.99, 1.99, 17.85], [-1.98, 1.97, 20.66], [-0.02, 7.94, 20.67], [-0.04, 7.88, 23.57], [-1.96, 1.93, 23.31], [-3.09, 10.64, 44.55], [-1.52, 10.45, 43.59], [-6.29, 4.23, 42.83], [-2.02, 9.45, 42.16], [-3.83, 9.17, 41.32], [-4.86, 3.78, 40.44], [-3.2, 10.42, 39.85], [-1.49, 10.52, 38.96], [-6.39, 4.04, 38.08], [-2.08, 9.34, 37.51], [-3.8, 9.2, 36.62], [-4.87, 3.75, 35.74], [-3.21, 10.38, 35.17], [-1.49, 10.52, 34.28], [-6.39, 4.04, 33.4], [-2.08, 9.34, 32.83], [-3.8, 9.2, 31.95], [-4.86, 3.77, 31.06], [-3.2, 10.4, 30.44], [-1.49, 10.52, 29.59], [-6.33, 4.15, 28.72], [-1.97, 9.53, 28.06], [-3.82, 9.14, 27.33], [-4.71, 4.05, 26.31], [-5.07, 6.66, 44.55], [-3.51, 6.48, 43.59], [-4.3, 8.21, 42.83], [-4.01, 5.47, 42.16], [-5.82, 5.2, 41.32], [-2.87, 7.76, 40.44], [-5.19, 6.44, 39.85], [-3.47, 6.55, 38.96], [-4.4, 8.02, 38.08], [-4.06, 5.37, 37.51], [-5.79, 5.22, 36.62], [-2.88, 7.73, 35.74], [-5.2, 6.4, 35.17], [-3.47, 6.55, 34.28], [-4.4, 8.02, 33.4], [-4.06, 5.37, 32.83], [-5.79, 5.22, 31.95], [-2.88, 7.75, 31.06], [-5.2, 6.42, 30.44], [-3.49, 6.52, 29.6], [-4.34, 8.13, 28.75], [-3.98, 5.56, 28.08], [-5.84, 5.16, 27.28], [-2.76, 7.98, 26.34], [-0.44, 9.31, 44.55], [1.13, 9.13, 43.59], [-3.63, 2.91, 42.83], [0.63, 8.12, 42.16], [-1.18, 7.85, 41.32], [-2.21, 2.46, 40.44], [-0.55, 9.09, 39.85], [1.17, 9.2, 38.96], [-3.73, 2.72, 38.08], [0.57, 8.02, 37.51], [-1.15, 7.87, 36.62], [-2.22, 2.42, 35.74], [-0.56, 9.05, 35.17], [1.17, 9.2, 34.28], [-3.73, 2.72, 33.4], [0.57, 8.02, 32.83], [-1.15, 7.87, 31.95], [-2.21, 2.45, 31.06], [-0.56, 9.08, 30.45], [1.15, 9.17, 29.6], [-3.68, 2.82, 28.74], [0.67, 8.19, 28.09], [-1.19, 7.81, 27.32], [-2.07, 2.75, 26.32], [-2.42, 5.34, 44.55], [-0.86, 5.15, 43.59], [-1.65, 6.88, 42.83], [-1.36, 4.15, 42.16], [-3.17, 3.87, 41.32], [-0.22, 6.44, 40.44], [-2.53, 5.12, 39.85], [-0.82, 5.22, 38.96], [-1.75, 6.69, 38.08], [-1.41, 4.04, 37.51], [-3.14, 3.9, 36.62], [-0.23, 6.4, 35.74], [-2.55, 5.08, 35.17], [-0.82, 5.22, 34.28], [-1.75, 6.69, 33.4], [-1.41, 4.04, 32.83], [-3.14, 3.9, 31.95], [-0.22, 6.42, 31.06], [-2.54, 5.1, 30.45], [-0.83, 5.21, 29.6], [-1.69, 6.79, 28.74], [-1.32, 4.23, 28.09], [-3.16, 3.86, 27.33], [-0.06, 6.74, 26.28], [2.22, 7.99, 44.55], [3.78, 7.8, 43.59], [-0.98, 1.58, 42.83], [3.28, 6.8, 42.16], [1.47, 6.52, 41.32], [0.44, 1.13, 40.44], [2.1, 7.77, 39.85], [3.82, 7.87, 38.96], [-1.08, 1.39, 38.08], [3.23, 6.69, 37.51], [1.5, 6.55, 36.62], [0.43, 1.1, 35.74], [2.09, 7.73, 35.17], [3.82, 7.87, 34.28], [-1.08, 1.39, 33.4], [3.23, 6.69, 32.83], [1.5, 6.55, 31.95], [0.44, 1.12, 31.06], [2.1, 7.74, 30.45], [3.81, 7.86, 29.6], [-1.04, 1.5, 28.75], [3.31, 6.89, 28.06], [1.48, 6.48, 27.3], [0.52, 1.33, 26.34], [0.23, 4.01, 44.55], [1.79, 3.83, 43.59], [1.0, 5.56, 42.83], [1.29, 2.82, 42.16], [-0.52, 2.55, 41.32], [2.43, 5.11, 40.44], [0.12, 3.79, 39.85], [1.83, 3.9, 38.96], [0.9, 5.37, 38.08], [1.24, 2.72, 37.51], [-0.49, 2.57, 36.62], [2.42, 5.07, 35.74], [0.1, 3.75, 35.17], [1.83, 3.9, 34.28], [0.9, 5.37, 33.4], [1.24, 2.72, 32.83], [-0.49, 2.57, 31.95], [2.43, 5.09, 31.06], [0.11, 3.77, 30.44], [1.82, 3.88, 29.59], [0.96, 5.47, 28.72], [1.33, 2.9, 28.04], [-0.53, 2.51, 27.33], [2.58, 5.33, 26.33]], "largest_force_eV_per_A": 0.042}, "notes_on_the_results": {"warnings": ["The slab of TiO₂ carries a field, by which its levels are put 0.14 eV lower at the interface than in its middle. The values are less sure for that.", "In r²SCAN's narrower gaps the two crystals' bands overlap, so charge that passes between them may make the offsets too small."]}, "run_times": ["structure search with the learned potential PET-MAD and D3 (214 atoms): 374 s on 16 vCPUs (AMD EPYC).", "r²SCAN+rVV10 potentials and edges of a bulk crystal in our DFT code, 2 runs (2 to 6 atoms): 4 to 6 s each on 16 vCPUs (AMD EPYC, Intel Xeon).", "HSE06 band edges of a bulk crystal in our DFT code, 2 runs (2 to 6 atoms): 4 to 6 s each on 16 vCPUs (AMD EPYC).", "r²SCAN+rVV10 relaxation of a slab in our DFT code, 3 runs (70 to 214 atoms): 75 to 525 s each on 16 vCPUs (Intel Xeon).", "r²SCAN+rVV10 single point of a slab in our DFT code (214 atoms): 421 s on 60 vCPUs (Intel Xeon).", "r²SCAN+rVV10 single point of a slab in our DFT code, 2 runs (70 to 144 atoms): 77 to 242 s each on 16 vCPUs (Intel Xeon)."]}